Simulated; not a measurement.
{"material": "I4₁/amd BaCu₂O₂(001) on F-43m BeS(110)", "family": "junctions of semiconductors and insulators", "design": {"substrate": "BeS", "film": "BaCu2O2", "fit": 1}, "method": "One abrupt interface between two stoichiometric slabs in vacuum, at 0 K, with the film strained to the substrate. Indices are on the axes of each space group's standard setting. Each crystal was relaxed beforehand in r²SCAN+rVV10 in VASP. The learned potential PET-MAD ranked its faces and endings, and with D3 chose the arrangement, and but for magnetic metals and some other magnets set the film's thinning and inner displacements and each slab's far face, which DFT holds as they are. r²SCAN+rVV10 in our DFT code (PAW, 480 eV, dipole correction) relaxed up to 6 Å on each side of the interface, and the same atoms of each slab alone, for up to three pairs of endings. The values are those of the pair with the highest work of separation less the cost of its two cuts, which is the potential's less what the bare slabs gain in DFT. Band edges are those of the unstrained bulk crystals in HSE06, plus any spin–orbit shift from r²SCAN in VASP, lined up by the atoms' potentials in each slab's middle, and followed to the interface along any field there.", "check_against_measurements": {"summary": "The valence offsets were compared with published measurements on 103 pairs, whatever face was measured, and the conduction offsets on 40, many of them derived from measured gaps. They were 0.91 and 0.93 eV off (root mean square). Half of the valence offsets were within 0.38 eV, but 19 missed by over 1 eV, and the worst by 3.9 eV. Sorted afterwards, those with a face that is said to be made neutral by a partly filled plane, or with a warning of a field, did no better than predicting no change, and those with a gap of over 6 eV were about 1.2 eV off. The work and the dipole are unchecked. About a fifth of the library was added after this comparison: most of its magnets, ordered alloys and semimetals, every crystal of over 24 atoms, and those with Pr, Nd or a noble gas.", "properties": {"valence offset": {"bar": "missed, with a mean error in a change of 0.92 eV, against a bar of 0.35 and 1.76 for predicting no change", "least_change_taken_as_resolved": "0.95 eV"}, "conduction offset": {"bar": "missed, with a mean error in a change of 0.70 eV, against a bar of 0.35 and 1.42 for predicting no change", "least_change_taken_as_resolved": "0.95 eV"}}}, "known_limit": "Our DFT code often warns that a k-mesh, which is shifted off Γ, lacks the crystal's symmetry. For 107 bulk crystals with that warning, the HSE06 gaps were within 0.1 eV of VASP's. Its effect on the slabs is untested.", "warnings": ["Nothing tests how far the two crystals would react in time, or whether this interface could be grown. Other faces, endings or oxygen contents can give very different values."], "caution": "Some of these results are doubtful; see the notes after them.", "substrate": {"formula": "BeS", "space_group": "F-43m", "lattice_lengths_A": [4.865, 4.865, 4.865], "face": "(110)", "cells_in_the_ending": 1, "outer_planes_before_relaxing": "BeS, BeS at 1.7 Å", "on_the_relaxed_bare_face": "each element's outermost atom lies at a depth of 0.0 Å for S and 0.5 Å for Be", "hse06_gap_eV": 4.08, "r2scan_rvv10_gap_without_spin_orbit_coupling_eV": 3.53, "spin_orbit_coupling_included": false, "bare_ionisation_energy_eV": 7.18, "bare_electron_affinity_eV": 3.1}, "film": {"formula": "BaCu2O2", "space_group": "I4_1/amd", "lattice_lengths_A": [5.693, 5.693, 10.027], "face": "(001)", "cells_in_the_ending": 1, "outer_planes_before_relaxing": "Cu, BaO₂ at 1.3 Å, Cu₂ at 2.5 Å (the cut goes through a plane of Cu₂, and leaves it partly filled, with Cu)", "on_the_relaxed_bare_face": "each element's outermost atom lies at a depth of 0.0 Å for Cu, 0.0 Å for O and 0.1 Å for Ba", "note": "The lattice lengths are the unstrained crystal's, and the bare levels the strained film's.", "hse06_gap_eV": 2.58, "r2scan_rvv10_gap_without_spin_orbit_coupling_eV": 1.58, "spin_orbit_coupling_included": true, "bare_ionisation_energy_eV": 4.19, "bare_electron_affinity_eV": 1.61}, "fit": "3 cells of BaCu₂O₂(001) on 6 of BeS(110), with [100] along [1-1-2], in 100.4 Å² and 252 atoms; the film is strained by +4.7% and −1.3% in the plane and −1.0% along its normal", "values": {"valence_offset_eV": 1.01, "conduction_offset_eV": -0.48, "work_of_separation_J_per_m2": 1.09, "shortest_distance_across_A": 1.5, "interface_dipole_eV": -1.98, "alignment": "straddling (type I), with the lower conduction edge in BaCu₂O₂ and the higher valence edge in BaCu₂O₂"}, "standard_errors": {}, "definitions": {"valence_offset_eV": "The film's valence edge less the substrate's.", "conduction_offset_eV": "The film's conduction edge less the substrate's.", "work_of_separation_J_per_m2": "The energy to part the interface into two relaxed slabs, with the film still strained.", "shortest_distance_across_A": "The shortest distance between an atom of the substrate and one of the film.", "interface_dipole_eV": "How far joining raises the film's levels against the substrate's, from where a common vacuum level puts them."}, "search": ["the learned potential PET-MAD, with D3's dispersion, relaxed 32 placings, and has a work of separation of 1.00 J/m² for this one", "BeS ends, before relaxing and in one cell of its face, in BeS, BeS at 1.7 Å", "BaCu₂O₂ ends, before relaxing and in one cell of its face, in Cu, BaO₂ at 1.3 Å, Cu₂ at 2.5 Å (the cut goes through a plane of Cu₂, and leaves it partly filled, with Cu)"], "other_endings": [], "bonding": "shortest distance across 1.50 Å (O–Be, the film's atom first); contacts within 1.17 times their covalent radii and 0.7 Å of both atoms' shortest: O–Be 2.0 per nm² at 1.50–1.53 Å, Cu–S 2.0 per nm² at 2.09–2.21 Å, Ba–S 4.0 per nm² at 3.05–3.39 Å, Ba–Be 1.0 per nm² at 3.59 Å", "structure": {"cell_A": [[3.44, 4.865, 0.0], [-13.76, 9.729, 0.0], [0.0, 0.0, 51.2]], "symbols": "Be S Be S Be S Be S Be S Be S Be S Be S Be S Be S Be S Be S Be S Be S Be S Be S Be S Be S Be S Be S Be S Be S Be S Be S Be S Be S Be S Be S Be S Be S Be S Be S Be S Be S Be S Be S Be S Be S Be S Be S Be S Be S Be S Be S Be S Be S Be S Be S Be S Be S Be S Be S Be S Be S Be S Be S Be S Be S Be S Be S Be S Be S Be S Be S Be S Be S Cu O Ba O Cu Cu O Ba O Cu Cu O Ba O Cu Cu O Ba O Cu Cu O Ba O Cu Cu O Ba O Cu Cu O Ba O Cu Cu O Ba O Cu Cu O Ba O Cu Cu O Ba O Cu Cu O Ba O Cu Cu O Ba O Cu Cu O Ba O Cu Cu O Ba O Cu Cu O Ba O Cu Cu O Ba O Cu Cu O Ba O Cu Cu O Ba O Cu Cu O Ba O Cu Cu O Ba O Cu Cu O Ba O Cu Cu O Ba O Cu Cu O Ba O Cu Cu O Ba O Cu", "substrate_atoms": 132, "positions_from_the_learned_potential_A": [[-10.32, 9.39, 7.29], [-8.6, 13.32, 6.8], [-8.6, 12.16, 8.55], [-10.32, 10.95, 8.6], [-10.32, 9.73, 10.33], [-8.6, 13.37, 10.3], [-8.6, 12.16, 12.03], [-10.32, 10.95, 12.03], [-10.32, 9.73, 13.75], [-8.6, 13.38, 13.75], [-8.6, 12.16, 15.47], [-10.32, 10.95, 15.47], [-10.32, 9.73, 17.19], [-12.04, 8.51, 17.19], [-8.6, 12.16, 18.91], [-10.32, 10.95, 18.91], [-10.3, 9.71, 20.58], [-8.59, 13.36, 20.64], [-8.54, 12.1, 22.34], [-10.31, 10.96, 22.33], [-10.32, 9.44, 23.68], [-8.65, 13.37, 24.07], [-3.44, 9.39, 7.29], [-5.16, 8.45, 6.8], [-5.16, 7.3, 8.55], [-6.88, 6.08, 8.6], [-3.44, 9.73, 10.33], [-5.16, 8.51, 10.3], [-5.16, 7.3, 12.03], [-6.88, 6.08, 12.03], [-6.88, 4.86, 13.75], [-5.16, 8.51, 13.75], [-5.16, 7.3, 15.47], [-6.88, 6.08, 15.47], [-6.88, 4.86, 17.19], [-5.16, 8.51, 17.19], [-5.16, 7.3, 18.91], [-6.88, 6.08, 18.91], [-3.46, 9.74, 20.61], [-5.17, 8.51, 20.69], [-5.18, 7.33, 22.46], [-6.89, 6.08, 22.4], [-3.43, 9.38, 23.7], [-5.05, 8.35, 24.36], [-6.88, 9.39, 7.29], [-8.6, 8.45, 6.8], [-8.6, 7.3, 8.55], [-6.88, 10.95, 8.6], [-6.88, 9.73, 10.33], [-8.6, 8.51, 10.3], [-8.6, 7.3, 12.03], [-6.88, 10.95, 12.03], [-6.88, 9.73, 13.75], [-8.6, 8.51, 13.75], [-8.6, 7.3, 15.47], [-6.88, 10.95, 15.47], [-6.88, 9.73, 17.19], [-8.6, 8.51, 17.19], [-8.6, 7.3, 18.91], [-6.88, 10.95, 18.91], [-6.9, 9.73, 20.66], [-8.61, 8.49, 20.63], [-8.67, 7.25, 22.35], [-6.89, 10.85, 22.47], [-7.06, 9.65, 24.47], [-8.69, 8.39, 24.06], [-3.44, 4.53, 7.29], [-1.72, 8.45, 6.8], [-1.72, 7.3, 8.55], [-3.44, 6.08, 8.6], [-3.44, 4.86, 10.33], [-1.72, 8.51, 10.3], [-1.72, 7.3, 12.03], [-3.44, 6.08, 12.03], [-3.44, 4.86, 13.75], [-1.72, 8.51, 13.75], [-1.72, 7.3, 15.47], [-3.44, 6.08, 15.47], [-3.44, 4.86, 17.19], [-5.16, 3.65, 17.19], [-1.72, 7.3, 18.91], [-3.44, 6.08, 18.91], [-3.45, 4.88, 20.57], [-5.16, 3.67, 20.6], [-1.72, 7.34, 22.29], [-3.43, 6.14, 22.28], [-3.41, 4.68, 23.63], [-5.1, 3.63, 24.02], [-10.32, 14.26, 7.29], [1.72, 3.59, 6.8], [-12.04, 12.16, 8.55], [0.0, 1.22, 8.6], [-10.32, 14.59, 10.33], [1.72, 3.64, 10.3], [-12.04, 12.16, 12.03], [0.0, 1.22, 12.03], [-13.76, 9.73, 13.75], [1.72, 3.65, 13.75], [-12.04, 12.16, 15.47], [0.0, 1.22, 15.47], [-10.32, 14.59, 17.19], [1.72, 3.65, 17.19], [-12.04, 12.16, 18.91], [0.0, 1.22, 18.91], [-13.73, 9.73, 20.56], [1.73, 3.67, 20.6], [-12.01, 12.16, 22.26], [0.0, 1.31, 22.27], [-10.29, 14.33, 23.45], [1.7, 3.74, 23.97], [-0.0, 4.53, 7.29], [-1.72, 3.59, 6.8], [-1.72, 2.43, 8.55], [0.0, 6.08, 8.6], [0.0, 4.86, 10.33], [-1.72, 3.64, 10.3], [-1.72, 2.43, 12.03], [0.0, 6.08, 12.03], [0.0, 4.86, 13.75], [-1.72, 3.65, 13.75], [-1.72, 2.43, 15.47], [0.0, 6.08, 15.47], [0.0, 4.86, 17.19], [-1.72, 3.65, 17.19], [-1.72, 2.43, 18.91], [0.0, 6.08, 18.91], [-0.0, 4.87, 20.57], [-1.73, 3.67, 20.62], [-1.74, 2.5, 22.35], [-0.0, 6.13, 22.3], [-0.11, 4.63, 23.63], [-1.74, 3.62, 24.14], [-10.31, 11.76, 44.32], [-9.22, 10.33, 44.35], [-10.55, 8.27, 44.4], [-12.94, 9.88, 43.92], [-12.1, 11.03, 42.79], [-10.3, 13.59, 42.8], [-11.23, 12.34, 41.82], [-8.87, 10.65, 41.81], [-1.45, 1.71, 41.74], [-0.28, 0.89, 40.58], [-11.77, 9.02, 40.57], [-12.92, 9.81, 39.37], [-11.2, 12.23, 39.29], [0.26, 4.13, 39.13], [-8.06, 11.82, 38.05], [-9.78, 9.39, 38.06], [-10.63, 8.18, 36.97], [-12.92, 9.8, 36.82], [-11.2, 12.23, 36.73], [-10.05, 11.42, 35.57], [1.41, 3.32, 35.57], [-8.9, 10.62, 34.41], [-10.63, 8.18, 34.33], [-12.93, 9.8, 34.17], [-12.07, 11.01, 33.09], [-10.35, 13.45, 33.09], [-11.2, 12.23, 32.01], [-8.91, 10.61, 31.86], [-1.46, 1.69, 31.77], [-0.3, 0.9, 30.6], [-11.74, 9.0, 30.6], [-12.88, 9.84, 29.46], [-11.18, 12.23, 29.38], [0.22, 4.12, 29.28], [-7.88, 11.95, 28.52], [-9.68, 9.39, 28.46], [-10.53, 8.24, 27.38], [-12.71, 9.73, 26.93], [-10.51, 11.55, 26.94], [-11.3, 12.33, 25.56], [-1.14, 5.28, 44.32], [-0.04, 3.85, 44.35], [-1.38, 1.79, 44.4], [-3.77, 3.4, 43.92], [-2.93, 4.54, 42.79], [-1.13, 7.1, 42.8], [-2.05, 5.85, 41.82], [0.3, 4.16, 41.81], [-6.03, 4.95, 41.74], [-4.87, 4.14, 40.58], [-2.6, 2.53, 40.57], [-3.74, 3.32, 39.37], [-2.03, 5.75, 39.29], [-4.33, 7.37, 39.13], [1.12, 5.34, 38.05], [-0.6, 2.91, 38.06], [-1.46, 1.69, 36.97], [-3.75, 3.32, 36.82], [-2.03, 5.75, 36.73], [-0.88, 4.94, 35.57], [-3.17, 6.56, 35.57], [0.27, 4.13, 34.41], [-1.46, 1.69, 34.33], [-3.76, 3.31, 34.17], [-2.9, 4.53, 33.09], [-1.18, 6.96, 33.09], [-2.03, 5.74, 32.01], [0.26, 4.13, 31.86], [-6.04, 4.94, 31.77], [-4.9, 4.12, 30.6], [-2.6, 2.49, 30.58], [-3.77, 3.3, 29.44], [-2.07, 5.78, 29.2], [-4.43, 7.45, 29.27], [1.2, 5.32, 28.3], [-0.6, 2.79, 28.32], [-1.29, 1.53, 27.23], [-3.81, 3.46, 26.84], [-2.97, 5.84, 26.83], [-3.99, 6.99, 25.85], [-5.72, 8.52, 44.32], [-4.63, 7.09, 44.35], [-5.96, 5.03, 44.4], [-8.36, 6.64, 43.92], [-7.51, 7.79, 42.79], [-5.71, 10.34, 42.8], [-6.64, 9.1, 41.82], [-4.29, 7.41, 41.81], [-10.62, 8.2, 41.74], [-9.45, 7.38, 40.58], [-7.19, 5.78, 40.57], [-8.33, 6.56, 39.37], [-6.62, 8.99, 39.29], [-8.91, 10.61, 39.13], [-3.47, 8.58, 38.05], [-5.19, 6.15, 38.06], [-6.04, 4.93, 36.97], [-8.34, 6.56, 36.82], [-6.62, 8.99, 36.73], [-5.46, 8.18, 35.57], [-7.76, 9.8, 35.57], [-4.32, 7.38, 34.41], [-6.04, 4.94, 34.33], [-8.34, 6.56, 34.17], [-7.48, 7.77, 33.09], [-5.76, 10.2, 33.09], [-6.62, 8.99, 32.01], [-4.32, 7.37, 31.86], [-10.63, 8.18, 31.77], [-9.48, 7.4, 30.56], [-7.16, 5.75, 30.56], [-8.3, 6.61, 29.41], [-6.62, 8.98, 29.39], [-8.79, 10.65, 29.42], [-3.56, 8.69, 28.23], [-5.29, 6.21, 28.19], [-6.21, 5.03, 27.15], [-8.51, 6.61, 26.63], [-7.17, 10.26, 25.83], [-8.85, 10.86, 26.35]], "relaxed_positions_A": [[-10.32, 9.39, 7.29], [-8.6, 13.32, 6.8], [-8.6, 12.16, 8.55], [-10.32, 10.95, 8.6], [-10.32, 9.73, 10.33], [-8.6, 13.37, 10.3], [-8.6, 12.16, 12.03], [-10.32, 10.95, 12.03], [-10.32, 9.73, 13.75], [-8.6, 13.38, 13.75], [-8.6, 12.16, 15.47], [-10.32, 10.95, 15.47], [-10.32, 9.73, 17.19], [-12.04, 8.51, 17.19], [-8.6, 12.16, 18.91], [-10.32, 10.95, 18.91], [-10.29, 9.7, 20.6], [-8.58, 13.37, 20.63], [-8.52, 12.12, 22.35], [-10.29, 10.95, 22.33], [-10.28, 9.49, 23.77], [-8.61, 13.39, 24.07], [-3.44, 9.39, 7.29], [-5.16, 8.45, 6.8], [-5.16, 7.3, 8.55], [-6.88, 6.08, 8.6], [-3.44, 9.73, 10.33], [-5.16, 8.51, 10.3], [-5.16, 7.3, 12.03], [-6.88, 6.08, 12.03], [-6.88, 4.86, 13.75], [-5.16, 8.51, 13.75], [-5.16, 7.3, 15.47], [-6.88, 6.08, 15.47], [-6.88, 4.86, 17.19], [-5.16, 8.51, 17.19], [-5.16, 7.3, 18.91], [-6.88, 6.08, 18.91], [-3.43, 9.73, 20.63], [-5.16, 8.5, 20.67], [-5.13, 7.31, 22.47], [-6.87, 6.08, 22.39], [-3.39, 9.42, 23.78], [-5.14, 8.5, 24.3], [-6.88, 9.39, 7.29], [-8.6, 8.45, 6.8], [-8.6, 7.3, 8.55], [-6.88, 10.95, 8.6], [-6.88, 9.73, 10.33], [-8.6, 8.51, 10.3], [-8.6, 7.3, 12.03], [-6.88, 10.95, 12.03], [-6.88, 9.73, 13.75], [-8.6, 8.51, 13.75], [-8.6, 7.3, 15.47], [-6.88, 10.95, 15.47], [-6.88, 9.73, 17.19], [-8.6, 8.51, 17.19], [-8.6, 7.3, 18.91], [-6.88, 10.95, 18.91], [-6.88, 9.72, 20.68], [-8.6, 8.48, 20.62], [-8.64, 7.23, 22.35], [-6.89, 10.87, 22.43], [-7.08, 9.66, 24.45], [-8.66, 8.37, 24.06], [-3.44, 4.53, 7.29], [-1.72, 8.45, 6.8], [-1.72, 7.3, 8.55], [-3.44, 6.08, 8.6], [-3.44, 4.86, 10.33], [-1.72, 8.51, 10.3], [-1.72, 7.3, 12.03], [-3.44, 6.08, 12.03], [-3.44, 4.86, 13.75], [-1.72, 8.51, 13.75], [-1.72, 7.3, 15.47], [-3.44, 6.08, 15.47], [-3.44, 4.86, 17.19], [-5.16, 3.65, 17.19], [-1.72, 7.3, 18.91], [-3.44, 6.08, 18.91], [-3.45, 4.91, 20.67], [-5.15, 3.66, 20.61], [-1.73, 7.35, 22.36], [-3.41, 6.12, 22.41], [-3.29, 5.0, 24.29], [-5.08, 3.66, 24.04], [-10.32, 14.26, 7.29], [1.72, 3.59, 6.8], [-12.04, 12.16, 8.55], [0.0, 1.22, 8.6], [-10.32, 14.59, 10.33], [1.72, 3.64, 10.3], [-12.04, 12.16, 12.03], [0.0, 1.22, 12.03], [-13.76, 9.73, 13.75], [1.72, 3.65, 13.75], [-12.04, 12.16, 15.47], [0.0, 1.22, 15.47], [-10.32, 14.59, 17.19], [1.72, 3.65, 17.19], [-12.04, 12.16, 18.91], [0.0, 1.22, 18.91], [-13.73, 9.72, 20.56], [1.74, 3.67, 20.59], [-11.98, 12.15, 22.26], [0.02, 1.29, 22.24], [-10.24, 14.35, 23.47], [1.77, 3.74, 23.96], [-0.0, 4.53, 7.29], [-1.72, 3.59, 6.8], [-1.72, 2.43, 8.55], [0.0, 6.08, 8.6], [0.0, 4.86, 10.33], [-1.72, 3.64, 10.3], [-1.72, 2.43, 12.03], [0.0, 6.08, 12.03], [0.0, 4.86, 13.75], [-1.72, 3.65, 13.75], [-1.72, 2.43, 15.47], [0.0, 6.08, 15.47], [0.0, 4.86, 17.19], [-1.72, 3.65, 17.19], [-1.72, 2.43, 18.91], [0.0, 6.08, 18.91], [-0.01, 4.87, 20.6], [-1.73, 3.66, 20.62], [-1.74, 2.49, 22.37], [0.01, 6.11, 22.32], [-0.07, 4.6, 23.66], [-1.66, 3.55, 24.13], [-10.35, 11.72, 44.29], [-9.25, 10.29, 44.32], [-10.59, 8.23, 44.38], [-12.98, 9.84, 43.9], [-12.14, 10.99, 42.76], [-10.34, 13.54, 42.78], [-11.26, 12.29, 41.79], [-8.91, 10.61, 41.78], [-1.49, 1.67, 41.71], [-0.32, 0.85, 40.56], [-11.81, 8.98, 40.55], [-12.95, 9.76, 39.35], [-11.24, 12.19, 39.26], [0.22, 4.08, 39.11], [-8.09, 11.78, 38.02], [-9.81, 9.35, 38.03], [-10.67, 8.13, 36.95], [-12.96, 9.76, 36.79], [-11.24, 12.19, 36.71], [-10.09, 11.38, 35.55], [1.37, 3.27, 35.55], [-8.94, 10.57, 34.38], [-10.67, 8.14, 34.3], [-12.97, 9.76, 34.15], [-12.11, 10.97, 33.06], [-10.39, 13.4, 33.07], [-11.24, 12.19, 31.98], [-8.95, 10.57, 31.83], [-1.49, 1.65, 31.74], [-0.33, 0.86, 30.59], [-11.78, 8.96, 30.58], [-12.92, 9.81, 29.45], [-11.19, 12.23, 29.37], [0.16, 4.1, 29.25], [-7.93, 11.9, 28.49], [-9.7, 9.35, 28.43], [-10.6, 8.22, 27.36], [-12.75, 9.71, 26.94], [-10.64, 11.44, 26.95], [-11.32, 12.3, 25.56], [-1.17, 5.23, 44.29], [-0.08, 3.8, 44.32], [-1.42, 1.74, 44.38], [-3.81, 3.35, 43.9], [-2.97, 4.5, 42.76], [-1.16, 7.06, 42.78], [-2.09, 5.81, 41.79], [0.26, 4.12, 41.78], [-6.07, 4.91, 41.71], [-4.9, 4.09, 40.56], [-2.64, 2.49, 40.55], [-3.78, 3.28, 39.35], [-2.07, 5.7, 39.26], [-4.37, 7.32, 39.11], [1.08, 5.29, 38.02], [-0.64, 2.86, 38.03], [-1.5, 1.64, 36.95], [-3.79, 3.27, 36.79], [-2.07, 5.7, 36.71], [-0.92, 4.89, 35.55], [-3.21, 6.51, 35.55], [0.23, 4.09, 34.38], [-1.5, 1.65, 34.3], [-3.79, 3.27, 34.15], [-2.93, 4.48, 33.06], [-1.21, 6.92, 33.07], [-2.07, 5.7, 31.98], [0.22, 4.08, 31.83], [-6.08, 4.89, 31.74], [-4.93, 4.08, 30.58], [-2.63, 2.46, 30.56], [-3.78, 3.3, 29.4], [-2.12, 5.69, 29.36], [-4.36, 7.25, 29.15], [1.12, 5.3, 28.27], [-0.65, 2.79, 28.28], [-1.42, 1.56, 27.21], [-3.76, 3.24, 26.76], [-3.2, 5.51, 25.73], [-4.27, 7.04, 25.71], [-5.76, 8.47, 44.29], [-4.67, 7.05, 44.32], [-6.0, 4.98, 44.38], [-8.4, 6.6, 43.9], [-7.55, 7.74, 42.76], [-5.75, 10.3, 42.78], [-6.68, 9.05, 41.79], [-4.32, 7.36, 41.78], [-10.66, 8.15, 41.71], [-9.49, 7.33, 40.56], [-7.22, 5.73, 40.55], [-8.37, 6.52, 39.35], [-6.66, 8.95, 39.26], [-8.95, 10.57, 39.11], [-3.51, 8.54, 38.02], [-5.23, 6.11, 38.03], [-6.08, 4.89, 36.95], [-8.38, 6.51, 36.79], [-6.65, 8.94, 36.71], [-5.5, 8.14, 35.55], [-7.8, 9.76, 35.55], [-4.35, 7.33, 34.38], [-6.08, 4.89, 34.3], [-8.38, 6.51, 34.15], [-7.52, 7.73, 33.06], [-5.8, 10.16, 33.07], [-6.66, 8.94, 31.98], [-4.36, 7.32, 31.83], [-10.67, 8.13, 31.74], [-9.52, 7.32, 30.56], [-7.23, 5.68, 30.56], [-8.39, 6.47, 29.39], [-6.63, 8.93, 29.37], [-8.76, 10.57, 29.4], [-3.6, 8.52, 28.07], [-5.34, 6.09, 28.1], [-6.31, 4.96, 27.08], [-8.61, 6.58, 26.65], [-7.26, 10.31, 25.79], [-8.96, 10.86, 26.31]], "largest_force_eV_per_A": 0.052}, "notes_on_the_results": {"warnings": ["Alone, the slab of BaCu₂O₂ has states deep in its gap, as a face that isn't fully reconstructed does. Its bare levels, the dipole and the work may therefore be far from a real surface's, and so may the line-up where the crystals hardly bond.", "The joined cell has rearranged, moving an atom of O in BaCu₂O₂ by 1.8 Å, and another search could end elsewhere.", "Alone, the slab of BaCu₂O₂ has rearranged, moving an atom of Cu by 2.0 Å, much as in the joined cell. Its bare levels are that slab's, and the work is measured against it."]}, "run_times": ["structure search with the learned potential PET-MAD and D3 (252 atoms): 709 s on 16 vCPUs (AMD EPYC).", "r²SCAN+rVV10 potentials and edges of a bulk crystal in our DFT code, 2 runs (2 to 10 atoms): 4 to 6 s each on 16 vCPUs (AMD EPYC).", "HSE06 band edges of a bulk crystal in our DFT code, 2 runs (2 to 10 atoms): 6 to 7 s each on 16 vCPUs (AMD EPYC).", "r²SCAN+rVV10 relaxation of a slab in our DFT code, 3 runs (120 to 252 atoms): 159 to 2,106 s each on 16 vCPUs (AMD EPYC, Intel Xeon).", "r²SCAN+rVV10 single point of a slab in our DFT code, 3 runs (120 to 252 atoms): 56 to 399 s each on 16 vCPUs (Intel Xeon)."]}